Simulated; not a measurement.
{"formula": "B4TeO8", "space_group": "C2/c", "property": "Bader charges", "method": {"name": "r²SCAN, with Bader's analysis of the density", "program": "our DFT code", "known_error": "In our tests on over 100 crystals, our DFT code's and VASP's mean charges of an element differed by 0.01 e in the median, and by about 0.3 e at most, in perchlorates, where our DFT code's match a calculation with all the electrons."}, "notes": ["Sites are numbered by element in the order of the structure's list, and are given only where an element's atoms differ by 0.05 e or more.", "A Bader charge is not an oxidation state: in a salt it's usually smaller, and in an alloy it also counts how the atoms share the space.", "Our own script averages the atoms' charges, and gives any maximum of the density on a bond between two like atoms of a non-metal or metalloid to those atoms.", "The values leave out spin–orbit coupling.", "The remaining notes are on the crystal's structure and ground state.", "The gap in r²SCAN is typically 20 to 30% too narrow, by our tests."], "structure": {"cell": {"a": 15.735, "b": 4.236, "c": 7.444, "beta": 114.77}, "sites": [["B", "8f", 0.1409, 0.1788, 0.492], ["B", "8f", 0.1958, 0.3037, 0.1996], ["Te", "4e", 0, 0.5466, 0.25], ["O", "8f", 0.0487, 0.2698, 0.4795], ["O", "8f", 0.1315, 0.3076, 0.2986], ["O", "8f", 0.1583, 0.1475, 0.0151], ["O", "8f", 0.2158, 0.3544, 0.6646]], "relaxed_in": "r²SCAN", "starting_structure": "a guess, made by putting other elements into another crystal's structure, and relaxing or resizing it with learned potentials"}, "values": {"mean_charges_e": {"B": 2.44, "Te": 2.49, "O": -1.53}, "charges_of_unlike_sites_e": {"O1": -1.37, "O2": -1.52, "O3": -1.62, "O4": -1.63}, "mean_basin_volumes_Å3": {"B": 1.2, "Te": 14.8, "O": 11.7}}, "ground_state": {"method": "r²SCAN", "program": "our DFT code", "energy_above_hull_meV_per_atom": 11, "magnetic_order": "none"}, "run_times": {"this_property": ["Our DFT code, r²SCAN single point with Bader charges (26 atoms, 200 k-points): 16 s on 16 vCPUs (AMD EPYC)."]}}